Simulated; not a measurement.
{"material": "F-43m AlAs(110) on F-43m HoNiSb(110)", "family": "junctions of semiconductors and insulators", "design": {"substrate": "HoNiSb", "film": "AlAs", "fit": 1}, "method": "One abrupt interface between two stoichiometric slabs in vacuum, at 0 K, with the film strained to the substrate. Indices are on the axes of each space group's standard setting. Each crystal was relaxed beforehand in r²SCAN+rVV10 in VASP. The learned potential PET-MAD ranked its faces and endings, and with D3 chose the arrangement, and but for magnetic metals and some other magnets set the film's thinning and inner displacements and each slab's far face, which DFT holds as they are. r²SCAN+rVV10 in our DFT code (PAW, 480 eV, dipole correction) relaxed up to 6 Å on each side of the interface, and the same atoms of each slab alone, for up to three pairs of endings. The values are those of the pair with the highest work of separation less the cost of its two cuts, which is the potential's less what the bare slabs gain in DFT. Band edges are those of the unstrained bulk crystals in HSE06, plus any spin–orbit shift from r²SCAN in VASP, lined up by the atoms' potentials in each slab's middle, and followed to the interface along any field there.", "check_against_measurements": {"summary": "The valence offsets were compared with published measurements on 103 pairs, whatever face was measured, and the conduction offsets on 40, many of them derived from measured gaps. They were 0.91 and 0.93 eV off (root mean square). Half of the valence offsets were within 0.38 eV, but 19 missed by over 1 eV, and the worst by 3.9 eV. Sorted afterwards, those with a face that is said to be made neutral by a partly filled plane, or with a warning of a field, did no better than predicting no change, and those with a gap of over 6 eV were about 1.2 eV off. The work and the dipole are unchecked. About a fifth of the library was added after this comparison: most of its magnets, ordered alloys and semimetals, every crystal of over 24 atoms, and those with Pr, Nd or a noble gas.", "properties": {"valence offset": {"bar": "missed, with a mean error in a change of 0.92 eV, against a bar of 0.35 and 1.76 for predicting no change", "least_change_taken_as_resolved": "0.95 eV"}, "conduction offset": {"bar": "missed, with a mean error in a change of 0.70 eV, against a bar of 0.35 and 1.42 for predicting no change", "least_change_taken_as_resolved": "0.95 eV"}}}, "known_limit": "Where our DFT code holds a lanthanide's 4f shell in the core, it uses pslibrary's PAW files with an added f projector. That projector was set by agreement with VASP, so a repeat in VASP isn't wholly independent. Our DFT code often warns that a k-mesh, which is shifted off Γ, lacks the crystal's symmetry. For 107 bulk crystals with that warning, the HSE06 gaps were within 0.1 eV of VASP's. Its effect on the slabs is untested.", "warnings": ["The 4f electrons of Ho are held in the core, as for a trivalent atom, by pslibrary's PAW files with an added f projector that was set by agreement with VASP.", "Nothing tests how far the two crystals would react in time, or whether this interface could be grown. Other faces, endings or oxygen contents can give very different values."], "caution": "Some of these results are doubtful; see the notes after them.", "substrate": {"formula": "HoNiSb", "space_group": "F-43m", "lattice_lengths_A": [6.273, 6.273, 6.273], "face": "(110)", "cells_in_the_ending": 1, "outer_planes_before_relaxing": "HoNiSb, HoNiSb at 2.2 Å", "on_the_relaxed_bare_face": "each element's outermost atom lies at a depth of 0.0 Å for Sb, 0.1 Å for Ho and 0.3 Å for Ni", "hse06_gap_eV": 0.41, "r2scan_rvv10_gap_without_spin_orbit_coupling_eV": 0.39, "spin_orbit_coupling_included": true, "bare_ionisation_energy_eV": 3.88, "bare_electron_affinity_eV": 3.46}, "film": {"formula": "AlAs", "space_group": "F-43m", "lattice_lengths_A": [5.667, 5.667, 5.667], "face": "(110)", "cells_in_the_ending": 1, "outer_planes_before_relaxing": "AlAs, AlAs at 2.0 Å", "on_the_relaxed_bare_face": "each element's outermost atom lies at a depth of 0.0 Å for As and 0.7 Å for Al", "note": "The lattice lengths are the unstrained crystal's, and the bare levels the strained film's.", "hse06_gap_eV": 1.98, "r2scan_rvv10_gap_without_spin_orbit_coupling_eV": 1.76, "spin_orbit_coupling_included": true, "bare_ionisation_energy_eV": 5.57, "bare_electron_affinity_eV": 3.59}, "fit": "4 cells of AlAs(110) on 3 of HoNiSb(110), with [1-10] along [1-1-2], in 83.5 Å² and 162 atoms; the film is strained by −4.1% and −4.1% in the plane and +2.8% along its normal", "values": {"valence_offset_eV": -0.77, "conduction_offset_eV": 0.79, "work_of_separation_J_per_m2": 1.39, "shortest_distance_across_A": 2.37, "interface_dipole_eV": 0.92, "alignment": "straddling (type I), with the lower conduction edge in HoNiSb and the higher valence edge in HoNiSb"}, "standard_errors": {}, "definitions": {"valence_offset_eV": "The film's valence edge less the substrate's.", "conduction_offset_eV": "The film's conduction edge less the substrate's.", "work_of_separation_J_per_m2": "The energy to part the interface into two relaxed slabs, with the film still strained.", "shortest_distance_across_A": "The shortest distance between an atom of the substrate and one of the film.", "interface_dipole_eV": "How far joining raises the film's levels against the substrate's, from where a common vacuum level puts them."}, "search": ["the learned potential PET-MAD, with D3's dispersion, relaxed 32 placings, and has a work of separation of 1.39 J/m² for this one", "HoNiSb ends, before relaxing and in one cell of its face, in HoNiSb, HoNiSb at 2.2 Å", "AlAs ends, before relaxing and in one cell of its face, in AlAs, AlAs at 2.0 Å", "the potential has no spin, and was given Y in place of Ho"], "other_endings": [], "bonding": "shortest distance across 2.37 Å (Al–Ni, the film's atom first); contacts within 1.17 times their covalent radii and 0.7 Å of both atoms' shortest: Al–Ni 2.4 per nm² at 2.37–2.42 Å, As–Ni 3.6 per nm² at 2.41–2.64 Å, Al–Sb 2.4 per nm² at 2.70–2.81 Å, As–Ho 2.4 per nm² at 2.81–2.92 Å, Al–Ho 2.4 per nm² at 2.86–3.04 Å, As–Sb 1.2 per nm² at 2.86 Å", "structure": {"cell_A": [[4.436, 6.273, 0.0], [-8.871, 6.273, 0.0], [0.0, 0.0, 53.76]], "symbols": "Ho Ni Sb Ho Ni Sb Ho Ni Sb Ho Ni Sb Ho Ni Sb Ho Ni Sb Ho Ni Sb Ho Ni Sb Ho Ni Sb Ho Ni Sb Ho Ni Sb Ho Ni Sb Ho Ni Sb Ho Ni Sb Ho Ni Sb Ho Ni Sb Ho Ni Sb Ho Ni Sb Ho Ni Sb Ho Ni Sb Ho Ni Sb Ho Ni Sb Ho Ni Sb Ho Ni Sb Ho Ni Sb Ho Ni Sb Ho Ni Sb Ho Ni Sb Ho Ni Sb Ho Ni Sb Al As Al As Al As Al As Al As Al As Al As Al As Al As Al As Al As Al As Al As Al As Al As Al As Al As Al As Al As Al As Al As Al As Al As Al As Al As Al As Al As Al As Al As Al As Al As Al As Al As Al As Al As Al As", "substrate_atoms": 90, "positions_from_the_learned_potential_A": [[-2.22, 9.46, 7.32], [-4.44, 7.77, 7.51], [-2.22, 6.34, 7.26], [-4.44, 6.27, 9.58], [-2.22, 10.95, 9.58], [-4.44, 9.42, 9.56], [-2.22, 9.41, 11.82], [-4.44, 7.84, 11.82], [-2.22, 6.27, 11.82], [-4.44, 6.27, 14.04], [-6.65, 4.7, 14.04], [-4.44, 9.41, 14.04], [-2.22, 9.41, 16.25], [-4.44, 7.84, 16.25], [-2.22, 6.27, 16.25], [-4.44, 6.27, 18.47], [-2.22, 10.98, 18.47], [-4.44, 9.41, 18.47], [-2.22, 9.41, 20.69], [-4.44, 7.84, 20.69], [-2.22, 6.27, 20.69], [-4.41, 6.28, 22.92], [-2.21, 10.97, 22.93], [-4.4, 9.42, 22.94], [-2.22, 9.5, 25.32], [-4.38, 7.86, 25.17], [-2.18, 6.29, 25.21], [-4.51, 6.21, 27.39], [-2.3, 10.31, 28.48], [-4.54, 9.36, 27.43], [2.21, 3.19, 7.32], [-0.0, 1.5, 7.51], [-6.65, 6.34, 7.26], [-4.44, 12.54, 9.58], [2.22, 4.68, 9.58], [-0.0, 3.15, 9.56], [-6.65, 9.41, 11.82], [0.0, 1.57, 11.82], [-6.65, 6.27, 11.82], [0.0, 0.0, 14.04], [2.22, 4.7, 14.04], [0.0, 3.14, 14.04], [2.22, 3.14, 16.25], [0.0, 1.57, 16.25], [-6.65, 6.27, 16.25], [0.0, 0.0, 18.47], [2.22, 4.7, 18.47], [0.0, 3.14, 18.47], [2.22, 3.14, 20.69], [0.0, 1.57, 20.69], [-6.65, 6.27, 20.69], [4.42, 6.27, 22.92], [2.21, 4.71, 22.9], [0.0, 3.14, 22.89], [-6.64, 9.41, 25.09], [-0.02, 1.58, 25.15], [-6.64, 6.33, 25.07], [-4.41, 12.5, 27.3], [2.12, 4.65, 27.32], [-0.04, 3.24, 27.28], [-2.22, 3.19, 7.32], [-0.0, 7.77, 7.51], [2.22, 6.34, 7.26], [0.0, 6.27, 9.58], [-2.22, 4.68, 9.58], [-4.44, 3.15, 9.56], [-2.22, 3.14, 11.82], [0.0, 7.84, 11.82], [2.22, 6.27, 11.82], [0.0, 6.27, 14.04], [-2.22, 4.7, 14.04], [0.0, 9.41, 14.04], [-2.22, 3.14, 16.25], [0.0, 7.84, 16.25], [2.22, 6.27, 16.25], [0.0, 6.27, 18.47], [-2.22, 4.7, 18.47], [-4.44, 3.14, 18.47], [-2.22, 3.14, 20.69], [0.0, 7.84, 20.69], [2.22, 6.27, 20.69], [-0.0, 6.28, 22.92], [-2.22, 4.71, 22.89], [-0.04, 9.4, 22.95], [-2.21, 3.12, 25.06], [-0.02, 7.8, 25.21], [2.16, 6.25, 25.2], [-0.01, 6.35, 27.67], [-2.12, 4.73, 27.32], [-4.27, 3.14, 27.28], [-0.21, 9.17, 45.76], [-0.06, 2.01, 46.5], [-0.93, 2.63, 44.29], [1.22, 8.16, 44.13], [0.14, 8.92, 42.09], [0.08, 1.91, 42.15], [-0.95, 2.63, 40.06], [1.22, 8.16, 40.06], [0.16, 8.91, 38.0], [0.11, 1.89, 38.0], [-0.95, 2.63, 35.94], [1.22, 8.16, 35.94], [0.23, 8.9, 33.86], [0.08, 1.92, 33.83], [-0.82, 2.58, 31.64], [1.29, 8.2, 31.74], [-0.16, 8.99, 29.94], [0.49, 1.71, 29.63], [4.22, 6.04, 45.76], [-4.5, 5.15, 46.5], [-5.37, 5.76, 44.29], [-3.22, 11.3, 44.13], [-4.29, 12.06, 42.09], [-4.35, 5.04, 42.15], [-5.39, 5.77, 40.06], [-3.22, 11.3, 40.06], [-4.28, 12.04, 38.0], [-4.33, 5.02, 38.0], [-5.39, 5.77, 35.94], [-3.22, 11.3, 35.94], [-4.44, 12.09, 34.02], [-4.24, 5.02, 33.94], [-5.51, 5.9, 32.11], [-3.23, 11.19, 32.2], [-3.74, 11.59, 29.93], [-4.98, 5.1, 29.93], [-2.43, 6.04, 45.76], [2.15, 5.15, 46.5], [1.28, 5.76, 44.29], [-1.0, 5.03, 44.13], [-2.08, 5.78, 42.09], [2.3, 5.04, 42.15], [1.27, 5.77, 40.06], [-1.0, 5.02, 40.06], [-2.06, 5.77, 38.0], [2.33, 5.02, 38.0], [1.27, 5.77, 35.94], [-1.0, 5.02, 35.94], [-1.95, 5.69, 33.82], [2.18, 5.07, 33.82], [1.27, 5.81, 31.64], [-1.03, 4.99, 31.59], [-2.43, 5.49, 29.55], [2.55, 5.27, 29.59], [2.01, 2.9, 45.76], [-2.28, 8.29, 46.5], [-3.15, 8.9, 44.29], [-5.43, 8.16, 44.13], [-6.51, 8.92, 42.09], [-2.14, 8.18, 42.15], [-3.17, 8.91, 40.06], [-5.44, 8.16, 40.06], [-6.49, 8.91, 38.0], [-2.11, 8.16, 38.0], [-3.17, 8.91, 35.94], [-5.44, 8.16, 35.94], [-6.52, 8.96, 33.91], [-2.01, 8.07, 33.94], [-3.11, 8.78, 31.93], [-5.45, 8.27, 31.86], [-6.22, 9.11, 29.65], [-2.34, 8.05, 29.73]], "relaxed_positions_A": [[-2.22, 9.46, 7.32], [-4.44, 7.77, 7.51], [-2.22, 6.34, 7.26], [-4.44, 6.27, 9.58], [-2.22, 10.95, 9.58], [-4.44, 9.42, 9.56], [-2.22, 9.41, 11.82], [-4.44, 7.84, 11.82], [-2.22, 6.27, 11.82], [-4.44, 6.27, 14.04], [-6.65, 4.7, 14.04], [-4.44, 9.41, 14.04], [-2.22, 9.41, 16.25], [-4.44, 7.84, 16.25], [-2.22, 6.27, 16.25], [-4.44, 6.27, 18.47], [-2.22, 10.98, 18.47], [-4.44, 9.41, 18.47], [-2.22, 9.41, 20.69], [-4.44, 7.84, 20.69], [-2.22, 6.27, 20.69], [-4.41, 6.29, 22.92], [-2.21, 10.97, 22.91], [-4.39, 9.42, 22.92], [-2.22, 9.49, 25.27], [-4.38, 7.87, 25.15], [-2.18, 6.29, 25.16], [-4.46, 6.21, 27.38], [-2.33, 10.32, 28.43], [-4.58, 9.36, 27.38], [2.21, 3.19, 7.32], [-0.0, 1.5, 7.51], [-6.65, 6.34, 7.26], [-4.44, 12.54, 9.58], [2.22, 4.68, 9.58], [-0.0, 3.15, 9.56], [-6.65, 9.41, 11.82], [0.0, 1.57, 11.82], [-6.65, 6.27, 11.82], [0.0, 0.0, 14.04], [2.22, 4.7, 14.04], [0.0, 3.14, 14.04], [2.22, 3.14, 16.25], [0.0, 1.57, 16.25], [-6.65, 6.27, 16.25], [0.0, 0.0, 18.47], [2.22, 4.7, 18.47], [0.0, 3.14, 18.47], [2.22, 3.14, 20.69], [0.0, 1.57, 20.69], [-6.65, 6.27, 20.69], [4.43, 6.28, 22.91], [2.22, 4.72, 22.89], [0.01, 3.14, 22.87], [-6.64, 9.42, 25.05], [-0.02, 1.6, 25.13], [-6.64, 6.33, 25.07], [-4.43, 12.49, 27.26], [2.11, 4.7, 27.21], [-0.04, 3.26, 27.19], [-2.22, 3.19, 7.32], [-0.0, 7.77, 7.51], [2.22, 6.34, 7.26], [0.0, 6.27, 9.58], [-2.22, 4.68, 9.58], [-4.44, 3.15, 9.56], [-2.22, 3.14, 11.82], [0.0, 7.84, 11.82], [2.22, 6.27, 11.82], [0.0, 6.27, 14.04], [-2.22, 4.7, 14.04], [0.0, 9.41, 14.04], [-2.22, 3.14, 16.25], [0.0, 7.84, 16.25], [2.22, 6.27, 16.25], [0.0, 6.27, 18.47], [-2.22, 4.7, 18.47], [-4.44, 3.14, 18.47], [-2.22, 3.14, 20.69], [0.0, 7.84, 20.69], [2.22, 6.27, 20.69], [-0.01, 6.28, 22.9], [-2.22, 4.72, 22.88], [-0.04, 9.41, 22.92], [-2.21, 3.12, 25.01], [-0.02, 7.82, 25.15], [2.16, 6.27, 25.14], [-0.03, 6.35, 27.56], [-2.14, 4.72, 27.26], [-4.27, 3.14, 27.21], [-0.22, 9.15, 45.74], [-0.07, 1.99, 46.48], [-0.94, 2.6, 44.27], [1.22, 8.13, 44.11], [0.14, 8.89, 42.07], [0.08, 1.88, 42.13], [-0.95, 2.61, 40.04], [1.21, 8.13, 40.04], [0.16, 8.88, 37.98], [0.1, 1.86, 37.98], [-0.95, 2.61, 35.93], [1.21, 8.13, 35.93], [0.23, 8.87, 33.82], [0.07, 1.89, 33.81], [-0.82, 2.54, 31.6], [1.28, 8.18, 31.69], [-0.15, 8.94, 29.86], [0.46, 1.7, 29.55], [4.22, 6.01, 45.74], [-4.5, 5.12, 46.48], [-5.37, 5.74, 44.27], [-3.22, 11.27, 44.11], [-4.3, 12.03, 42.07], [-4.36, 5.02, 42.13], [-5.39, 5.74, 40.04], [-3.22, 11.27, 40.04], [-4.28, 12.01, 37.98], [-4.33, 5.0, 37.98], [-5.39, 5.74, 35.93], [-3.22, 11.27, 35.93], [-4.44, 12.05, 33.98], [-4.25, 5.0, 33.91], [-5.52, 5.86, 32.06], [-3.25, 11.14, 32.15], [-3.76, 11.61, 29.9], [-4.98, 5.05, 29.88], [-2.43, 6.01, 45.74], [2.15, 5.12, 46.48], [1.28, 5.74, 44.27], [-1.0, 5.0, 44.11], [-2.08, 5.76, 42.07], [2.29, 5.02, 42.13], [1.26, 5.74, 40.04], [-1.01, 5.0, 40.04], [-2.06, 5.74, 37.98], [2.32, 5.0, 37.98], [1.26, 5.74, 35.93], [-1.01, 5.0, 35.93], [-1.95, 5.66, 33.78], [2.17, 5.05, 33.79], [1.26, 5.79, 31.59], [-1.04, 4.95, 31.56], [-2.39, 5.48, 29.49], [2.53, 5.25, 29.52], [2.0, 2.87, 45.74], [-2.29, 8.26, 46.48], [-3.16, 8.87, 44.27], [-5.44, 8.13, 44.11], [-6.52, 8.89, 42.07], [-2.14, 8.15, 42.13], [-3.17, 8.88, 40.04], [-5.44, 8.13, 40.04], [-6.5, 8.88, 37.98], [-2.11, 8.13, 37.98], [-3.17, 8.88, 35.93], [-5.44, 8.13, 35.93], [-6.52, 8.94, 33.88], [-2.02, 8.05, 33.91], [-3.1, 8.73, 31.87], [-5.46, 8.23, 31.84], [-6.24, 9.09, 29.64], [-2.35, 8.0, 29.67]], "largest_force_eV_per_A": 0.023}, "notes_on_the_results": {"warnings": ["The joined cell has rearranged, moving an atom of Ni in HoNiSb by 1.3 Å, and another search could end elsewhere."]}, "run_times": ["structure search with the learned potential PET-MAD and D3 (162 atoms): 235 s on 16 vCPUs (AMD EPYC).", "r²SCAN+rVV10 potentials and edges of a bulk crystal in our DFT code, 2 runs (2 to 3 atoms): 4 to 6 s each on 16 vCPUs (AMD EPYC).", "HSE06 band edges of a bulk crystal in our DFT code (3 atoms): 23 s on 16 vCPUs (AMD EPYC).", "HSE06 band edges of a bulk crystal in our DFT code (2 atoms): 6 s on 16 vCPUs (AMD EPYC).", "r²SCAN+rVV10 relaxation of a slab in our DFT code, 3 runs (72 to 162 atoms): 64 to 507 s each on 16 vCPUs (Intel Xeon).", "r²SCAN+rVV10 single point of a slab in our DFT code, 3 runs (72 to 162 atoms): 49 to 324 s each on 16 vCPUs (Intel Xeon)."]}